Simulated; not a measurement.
{"subject": "Segregation of W to the Σ3 (111)[1-10] symmetric tilt boundary of Mo (bcc)", "series": ["Guests at the Σ3 (111)[1-10] symmetric tilt boundary of Mo (bcc), in which the guest changes", "W at the grain boundaries of Mo (bcc), in which the boundary changes", "W at the Σ3 (111)[1-10] symmetric tilt boundary of bcc metals, in which the host changes"], "method": "Plane-wave PAW r²SCAN, at a cutoff of 450 eV, with no spin–orbit coupling, zero-point energy or entropy. The periodic cell has 120 sites and one guest for every 0.69 nm² of the boundary, 8.9 Å from its images. Its size is fixed, and its second boundary, whose atoms are held, is 13.9 Å away. The learned potential PET-MAD proposed forms at the boundary from 24 starts. r²SCAN relaxed 9 of those forms, mostly the likeliest to be lowest. The perfect crystal, in a cell of 128 sites, was searched likewise. The starts had the guest both on sites and in holes, and an atom that it replaces goes to the perfect crystal. The boundary has more symmetry than the whole cell, so some of the forms that were relaxed may be near copies. Only the lowest of any that match is listed. A guest beside a vacancy wasn't tried, and a large one may lie lower there. Relaxations ran to 0.015 eV/Å, looser than the program's default, on 6 k-points with a Gaussian smearing of 0.25 eV. Each energy is a single point on 30 k-points, at a smearing of 0.15 eV, with a search for lower electronic states, extrapolated to no smearing. In those the program solves a few k-points and interpolates to the rest, which isn't its default, and the search's trials take a coarser mesh. The other cells' meshes are about as dense. The other methods are such single points on r²SCAN's lowest structures, scaled to their own volume of Mo: PBEsol (330 eV, lengths × 0.9932) and RPBE (330 eV, lengths × 1.008). Neighbours are an element's atoms up to 1.25 times as far as its nearest. A segregation energy is a form's energy less that of the guest's lowest form in the perfect crystal, so a negative one means that the boundary binds it. Whether the guest would dissolve or precipitate isn't tested.", "known_errors": "In our tests on 14 cases in metals, twice the area moved the lowest segregation energy by 0.04 eV on average (6% of the mean size, and at most 0.20 eV), and the change in the work of separation by 0.05 eV on average (5% of the mean size, and at most 0.39 eV). Harder searches on other potentials found a form over 0.05 eV lower, in the bulk or at the boundary, in none of 40 random cases, and on the faces in 1 of 40.", "lab_check": "This sort missed its lab check, of segregation energies in metals. Differences between guests' enthalpies in one metal were off by 0.43 eV, or 139% of their measured size. The median of three of our higher-energy boundaries stood for a polycrystal. Ours is the lowest site's energy at 0 K, while a measurement is made hot, and averages over many sites.", "clean_boundary": {"method": "r²SCAN", "crystal": "bcc", "sigma": 3, "disorientation_deg": 60.0, "energy_J_m2": 2.026, "excess_volume_A": 0.26, "work_of_separation_J_m2": 4.41, "roomiest_hole_radius_A": 2.1, "roomiest_hole_radius_in_the_bulk_A": 1.76, "repeat_in_coincidence_cells": 1, "found_by": "A search of 2,861 trials on interatomic potentials, ranked by the learned PET-MAD, varied the grains' slide, the boundary's number of atoms and its repeat, at the crystal's composition. r²SCAN relaxed the lowest candidates, and this is the lowest of those that ended soundly, or the simplest that ties with it. Another form lies within 3% of its energy."}, "in_the_perfect_crystal": [{"form": "in place of Mo", "r²SCAN": {"site_without_the_guest": {"neighbours": "14 Mo at a mean 2.91 Å", "Voronoi_volume_A3": 15.6}, "guest_to_neighbours_A": {"Mo": [2.73, 2.73, 2.73, 2.73, 2.73, 2.73, 2.73, 2.73, 3.15, 3.15, 3.15, 3.15, 3.15, 3.15]}, "guest_Voronoi_volume_A3": 15.7, "largest_move_of_the_host_A": 0.0, "guest_Bader_charge_e": -0.18}}], "at_the_boundary": [{"form": "in place of Mo, 2.9 Å from the plane", "r²SCAN": {"site_without_the_guest": {"neighbours": "14 Mo at a mean 2.90 Å", "Voronoi_volume_A3": 15.7}, "guest_to_neighbours_A": {"Mo": [2.73, 2.73, 2.74, 2.74, 2.74, 2.74, 2.75, 2.85, 3.04, 3.04, 3.05, 3.15, 3.15, 3.16]}, "guest_Voronoi_volume_A3": 15.7, "largest_move_of_the_host_A": 0.02, "guest_Bader_charge_e": -0.12, "segregation_energy_eV": 0.0}}, {"form": "in place of Mo, 3.8 Å from the plane", "r²SCAN": {"site_without_the_guest": {"neighbours": "14 Mo at a mean 2.90 Å", "Voronoi_volume_A3": 15.4}, "guest_to_neighbours_A": {"Mo": [2.59, 2.72, 2.72, 2.72, 2.73, 2.73, 2.74, 2.74, 3.13, 3.13, 3.14, 3.18, 3.18, 3.18]}, "guest_Voronoi_volume_A3": 15.4, "largest_move_of_the_host_A": 0.02, "guest_Bader_charge_e": -0.15, "segregation_energy_eV": 0.03}}, {"form": "in place of Mo, 1.2 Å from the plane (the tightest site)", "r²SCAN": {"site_without_the_guest": {"neighbours": "10 Mo at a mean 2.76 Å", "Voronoi_volume_A3": 15.4}, "guest_to_neighbours_A": {"Mo": [2.46, 2.59, 2.67, 2.68, 2.68, 2.74, 2.81, 2.94, 3.05, 3.06, 3.06]}, "guest_Voronoi_volume_A3": 15.5, "largest_move_of_the_host_A": 0.03, "guest_Bader_charge_e": -0.33, "segregation_energy_eV": 0.1}}, {"form": "in place of Mo, on the plane (the roomiest site)", "r²SCAN": {"site_without_the_guest": {"neighbours": "14 Mo at a mean 3.00 Å", "Voronoi_volume_A3": 18.1}, "guest_to_neighbours_A": {"Mo": [2.74, 2.75, 2.83, 2.85, 2.86, 2.86, 2.94, 2.95, 3.11, 3.13, 3.2, 3.22, 3.29, 3.31]}, "guest_Voronoi_volume_A3": 18.1, "largest_move_of_the_host_A": 0.02, "guest_Bader_charge_e": -0.03, "segregation_energy_eV": 0.12}}], "lowest_form": {"segregation_energy_eV": {"r²SCAN": 0.0, "PBEsol": 0.0, "RPBE": 0.0}, "agreement": "In r²SCAN, PBEsol and RPBE the value is within 0.05 eV of zero."}, "cohesion": {"method": "The cell is parted at the weakest cut that was found for the clean boundary (others may be as weak) by 13 Å of vacuum, with a dipole correction, and relaxed. The change in the work of separation is the guest's energy on the faces less that in its lowest form at the boundary (Rice and Wang's measure), so a positive one strengthens it and a negative one embrittles it. This is ideal brittle parting, with no plasticity, and it matters only as far as the guest gathers there. r²SCAN relaxed 3 of the potential's forms on the faces.", "lab_check": "This sort passed its lab check, of the sign of a guest's effect on cohesion in metals. Most of those measurements are loose, and the size of the change is unchecked.", "with_the_guest_in_its_lowest_form_on_or_just_under_either_face": {"form": "in place of Mo, 2.5 Å beneath the outermost plane of a face", "r²SCAN": {"site_without_the_guest": {"neighbours": "8 Mo at a mean 2.71 Å", "Voronoi_volume_A3": 15.3}, "guest_to_neighbours_A": {"Mo": [2.48, 2.72, 2.72, 2.72, 2.74, 2.76, 2.76, 2.76, 3.1, 3.1, 3.1]}, "guest_Voronoi_volume_A3": 15.3, "largest_move_of_the_host_A": 0.02, "guest_Bader_charge_e": -0.04, "change_in_work_function_eV": 0.0, "segregation_energy_eV": 0.03}, "change_in_work_of_separation_eV_per_guest": {"r²SCAN": 0.03, "PBEsol": 0.04, "RPBE": 0.04}, "at_this_coverage": {"r²SCAN": {"J_m2": 0.01, "percent_of_the_clean_work": 0.2}}, "agreement": "In r²SCAN, PBEsol and RPBE the value is within 0.05 eV of zero."}, "with_the_guest_left_where_that_cut_finds_it": "That cut misses the guest, which stays 1.4 Å under a face."}, "structure": {"about": "The lowest form at the boundary, relaxed in r²SCAN, in Å, from the guest outwards. The boundary is normal to z.", "cell": [[8.912, 0.0, 0.0], [4.456, 7.718, 0.0], [0.0, 0.0, 27.811]], "atoms": "W 0.00 0.00 0.00; Mo 0.00 2.56 0.93; Mo 0.00 0.01 -2.73; Mo -2.23 1.28 -0.94; Mo 2.23 1.28 -0.94; Mo -2.23 -1.30 0.93; Mo 0.00 -2.58 -0.94; Mo 2.23 -1.30 0.93; Mo 0.05 -0.13 2.85; Mo -2.22 1.28 1.64; Mo 2.22 1.28 1.64; Mo 0.00 -2.57 1.64; Mo 2.22 -1.28 -1.83; Mo -2.23 -1.28 -1.83; Mo 0.00 2.57 -1.83; Mo 2.23 -3.86 0.00; Mo -2.23 -3.86 0.00; Mo 4.46 0.00 0.00; Mo 0.00 -2.57 -3.65; Mo 2.23 1.29 -3.65; Mo -2.23 1.29 -3.65; Mo -2.12 1.03 4.06; Mo 2.34 1.03 4.06; Mo 0.11 -2.83 4.06; Mo -2.18 3.73 2.85; Mo 2.28 3.73 2.85; Mo 2.23 -3.85 -2.73; Mo -2.23 -3.85 -2.73; Mo 4.45 0.00 -2.73; Mo 4.46 2.56 0.94; Mo 2.23 -1.28 -4.56; Mo -4.46 -2.58 -0.94; Mo -2.23 -1.28 -4.56; Mo 0.00 2.58 -4.56; Mo -4.40 -0.13 2.86; Mo 0.10 2.32 4.77; Mo -4.46 -2.58 1.64; Mo -2.12 -1.53 4.77; Mo 4.45 2.58 -1.83; Mo 0.00 0.00 -5.48; Mo 2.33 -1.53 4.77; Mo 0.11 -0.26 5.70; Mo -4.46 -2.57 -3.65; Mo -4.35 -2.83 4.06; Mo 4.45 2.58 -4.56; Mo 0.00 -2.57 -6.38; Mo 2.22 1.29 -6.38; Mo -2.23 1.29 -6.38; Mo 4.56 2.32 4.77; Mo -2.12 1.03 6.64; Mo 2.22 -3.86 -5.48; Mo 4.45 0.00 -5.48; Mo -2.23 -3.86 -5.48; Mo -2.12 3.60 5.71; Mo 2.33 1.03 6.64; Mo 2.34 3.60 5.71; Mo -4.35 -0.26 5.71; Mo 0.11 -2.82 6.64; Mo 0.00 2.57 -7.27; Mo 2.23 -1.29 -7.27; Mo -2.23 -1.29 -7.27; Mo 0.11 2.31 7.53; Mo -2.12 -1.55 7.53; Mo 2.34 -1.55 7.53; Mo -4.46 -2.57 -6.38; Mo -0.01 0.01 -8.20; Mo -4.35 -2.82 6.64; Mo 0.11 -0.26 8.43; Mo 4.46 2.57 -7.27; Mo 4.57 2.31 7.53; Mo 2.22 -3.85 -8.20; Mo 4.45 0.01 -8.20; Mo -2.23 -3.85 -8.20; Mo -2.12 3.60 8.43; Mo 2.34 3.60 8.43; Mo -4.35 -0.26 8.43; Mo 2.23 1.28 -9.14; Mo -2.23 1.28 -9.14; Mo 0.00 -2.58 -9.14; Mo -2.12 1.03 9.35; Mo 2.34 1.03 9.35; Mo 0.11 -2.83 9.35; Mo 2.22 -1.28 -9.84; Mo -2.23 -1.28 -9.84; Mo 0.00 2.58 -9.84; Mo -4.46 -2.58 -9.14; Mo 0.11 2.31 10.26; Mo -2.12 -1.55 10.26; Mo 2.34 -1.55 10.26; Mo -4.35 -2.83 9.35; Mo 0.05 -0.13 -11.05; Mo 4.45 2.58 -9.84; Mo 0.11 -0.26 11.18; Mo 4.56 2.31 10.26; Mo -2.18 3.73 -11.05; Mo 2.28 3.73 -11.05; Mo -4.40 -0.13 -11.05; Mo -2.12 3.60 11.18; Mo 2.34 3.60 11.18; Mo -4.35 -0.26 11.18; Mo -2.12 1.02 12.08; Mo 2.34 1.02 12.08; Mo 0.11 -2.84 12.08; Mo 0.11 2.31 -12.27; Mo -2.12 -1.55 -12.27; Mo 2.34 -1.55 -12.27; Mo -4.35 -2.84 12.08; Mo 0.11 2.32 12.97; Mo -2.12 1.03 -12.97; Mo 2.33 1.03 -12.97; Mo -2.12 -1.54 12.97; Mo 2.33 -1.54 12.97; Mo 0.10 -2.82 -12.97; Mo 4.56 2.31 -12.27; Mo 0.11 -0.26 13.90; Mo 4.56 2.32 12.97; Mo -4.35 -2.82 -12.97; Mo -2.12 3.60 13.90; Mo 2.34 3.60 13.90; Mo -4.35 -0.26 13.90"}, "run_times": ["relaxations with the learned potential PET-MAD, which propose the guest's sites, 3 runs (120 to 128 atoms): 74 to 237 s each on 16 vCPUs (AMD EPYC).", "r²SCAN relaxation, 15 runs (120 to 129 atoms): 177 to 510 s each on 8 vCPUs (AMD EPYC).", "r²SCAN single point, with a search for lower electronic states, in the DFT code (128 atoms): 340 s on 16 vCPUs (AMD EPYC).", "r²SCAN single point, with a search for lower electronic states, in the DFT code, 9 runs (120 to 128 atoms): 34 to 62 s each on one H200.", "PBEsol stresses of the perfect crystal, for its lattice, in the DFT code (1 atoms): 5 s on 16 vCPUs (AMD EPYC).", "PBEsol single point, with a search for lower electronic states, in the DFT code, 6 runs (120 to 128 atoms): 21 to 34 s each on one H200.", "RPBE stresses of the perfect crystal, for its lattice, in the DFT code (1 atoms): 4 s on 16 vCPUs (AMD EPYC).", "RPBE single point, with a search for lower electronic states, in the DFT code, 6 runs (120 to 128 atoms): 20 to 30 s each on one H200.", "RPBE single point, with a search for lower electronic states, in the DFT code (128 atoms): 17 s on one H100.", "r²SCAN single point, with a search for lower electronic states, in the DFT code, 3 runs (120 atoms): 48 to 71 s each on one H100.", "r²SCAN relaxation, in which at least one calculation stopped for want of memory, 5 runs: 527 to 1,298 s each on 8 vCPUs (AMD EPYC).", "r²SCAN relaxation, 3 runs (120 atoms): 17 to 19 s each on one H200.", "r²SCAN relaxation, 2 runs (120 atoms): 17 to 21 s each on one H100.", "PBEsol single point, with a search for lower electronic states, in the DFT code (120 atoms): 30 s on one H100."]}